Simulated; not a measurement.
{"formula": "Sr10As4O3", "space_group": "I4/mmm", "property": "plasma frequency and Fermi velocity", "method": {"name": "r²SCAN+rVV10", "program": "The DFT code and BoltzTraP2 26.3.1", "known_error": "In our tests on 28 metals, its plasma frequencies missed the measured ones by 13% in the median and were mostly too high, most of all in the magnets Fe and FeSn, at 1.7 and 2.6 times the measured."}, "notes": ["BoltzTraP2 interpolated the bands from 2436 irreducible k-points. The sums over the Fermi surface are at 300 K, without spin–orbit coupling. The plasma frequency is Drude's, unscreened. All electrons are taken to have one mean free path λ, which isn't calculated. Correlations that make electrons heavier are left out."], "values": {"plasma_frequency_eV": 2.41, "rms_fermi_velocity_1e5_m_per_s": 3.88, "resistivity_times_mean_free_path_1e-16_ohm_m2": 34.8, "lowest_plasma_frequency_eV": 1.25, "highest_plasma_frequency_eV": 2.82, "resistivity_times_mean_free_path_along_best_axis_1e-16_ohm_m2": 25.7, "resistivity_times_mean_free_path_along_worst_axis_1e-16_ohm_m2": 120}, "structure": {"cell": {"a": 4.946, "c": 35.704}, "sites": [["Sr", "4c", 0, 0.5, 0], ["Sr", "4e", 0, 0, 0.0697], ["Sr", "4e", 0, 0, 0.2165], ["Sr", "8g", 0, 0.5, 0.1397], ["As", "4e", 0, 0, 0.3029], ["As", "4e", 0, 0, 0.4322], ["O", "2a", 0, 0, 0], ["O", "4e", 0, 0, 0.1397]], "relaxed_in": "r²SCAN+rVV10", "starting_structure": "a guess, made by putting other elements into a known structure and scaling its cell"}, "ground_state": {"method": "r²SCAN+rVV10", "program": "dft", "energy_above_hull_meV_per_atom": 131, "magnetic_order": "none"}, "notes_on_the_results": {"notes": ["The plasma frequency is 2.82 eV in the ab plane and 1.25 along c, with a root mean square of 2.41. On their own k-mesh, these sums have 0.38 states per eV and atom at the Fermi level.", "The resistivity times λ is 25.7 × 10⁻¹⁶ Ω m² in the ab plane and 120 along c, with a harmonic mean of 34.8."]}, "run_times": {"this_property": ["r²SCAN+rVV10 single point with band energies, 12 runs (17 atoms, 128 k-points): from 13 s (bands at 30 k-points) to 92 s (bands at 1,218 k-points) on 16 vCPUs, summing to 11 min.", "BoltzTraP2, band interpolation and Boltzmann transport, 6 runs (17 atoms, 12 bands): from 3 s (30 irreducible k-points) to 46 s (2,436 irreducible k-points) on 4 vCPUs, summing to 67 s.", "Together these used 2.9 vCPU-hours."]}}